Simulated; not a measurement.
{"series": "Adsorption of Ti(NMe2)4 on hydroxylated crystalline oxides", "what_changes": "the oxide", "about": "These values are gathered from the members' own records, and the series may have further members that aren't given here. A pair of members is compared in the methods that have both. The methods disagree on it if two put it in opposite orders, each by more than any stated margin, and it's otherwise too close to tell if one is within that margin. Signs are counted likewise. A percentage is null where the mean size is within the margin. Agreement between methods doesn't show that they're right.", "quantities": [{"quantity": "adsorption energy, in eV", "methods_and_checks": ["Plane-wave PAW DFT, with one adsorbate in a periodic slab's cell. A learned potential proposed the poses, r²SCAN+rVV10 relaxed the best, and the other functionals took its lowest structure, which they relaxed again on metals and left as it was elsewhere, so another form may be lower in them. Each value is for the lowest structure found in which the adsorbate stays whole, counted from the clean slab and the free adsorbate, and is negative for binding. A member that reacted in every start, or in effect in its lowest structure, is missing. Reactions weren't searched for and no barrier was calculated, so a member with no remark on a lower product may be only metastable too. Members can also differ in their cell, as each one's coverage shows, and unlike surfaces in their slab's thickness and in how fully they're ended."], "members": [{"member": "hydroxylated anatase TiO₂(001), with 4.7 terminal OH per nm²", "note": "0.8 per nm²; Ti bonded to the surface's O at 2.01 Å; the search also met a lower product of a reaction, at -2.12 eV in r²SCAN+rVV10; its class is unchecked against measurements", "r²SCAN+rVV10": -1.53, "rev-vdW-DF2": -0.87, "RPBE-D3": -1.11, "HSE06-D3": -1.49, "ωB97M-V": -1.67}, {"member": "hydroxylated β-Ga₂O₃(010), with 5.8 terminal OH and 5.8 bridging OH per nm²", "note": "0.7 per nm²; Ti bonded to the surface's O at 2.10 Å, with 1 Ti–N bond much stretched; counted from a metastable form of the clean slab; the search also met a lower product of a reaction, at -1.65 eV in r²SCAN+rVV10; its class is unchecked against measurements; its own record has a doubt", "r²SCAN+rVV10": -1.34, "rev-vdW-DF2": -0.99, "RPBE-D3": -1.09, "HSE06-D3": -1.21, "ωB97M-V": -1.29}, {"member": "hydroxylated bixbyite Y₂O₃(111), with 3.1 bridging OH per nm²", "note": "0.5 per nm²; Ti bonded to the surface's O at 1.82 Å, with 1 O–H bond of the slab opened; its class is unchecked against measurements", "r²SCAN+rVV10": -2.27, "rev-vdW-DF2": -1.75, "RPBE-D3": -1.85, "HSE06-D3": -2.5, "ωB97M-V": -2.36}, {"member": "hydroxylated monoclinic ZrO₂(-111), with 4.5 bridging OH per nm²", "note": "0.8 per nm²; Ti bonded to the surface's O at 2.07 Å, hydrogen-bonded, with 1 Ti–N bond much stretched, with 1 Zr–O bond of the slab opened; its class is unchecked against measurements; its own record has a doubt", "r²SCAN+rVV10": -1.87, "rev-vdW-DF2": -1.3, "RPBE-D3": -1.42, "HSE06-D3": -1.98, "ωB97M-V": -1.97}, {"member": "hydroxylated bixbyite In₂O₃(111), with 3.4 bridging OH per nm²", "note": "0.6 per nm²; Ti bonded to the surface's O at 2.01 Å, with 1 In–O bond of the slab opened; its class is unchecked against measurements", "r²SCAN+rVV10": -1.81, "rev-vdW-DF2": -1.16, "RPBE-D3": -1.2, "HSE06-D3": -1.77, "ωB97M-V": -1.86}, {"member": "hydroxylated rutile SnO₂(110), with 4.7 terminal OH and 4.7 bridging OH per nm²", "note": "0.8 per nm²; hydrogen-bonded; the search also met a lower product of a reaction, at -1.73 eV in r²SCAN+rVV10; its class is unchecked against measurements; its own record has a doubt", "r²SCAN+rVV10": -0.9, "rev-vdW-DF2": -0.81, "RPBE-D3": -0.91, "HSE06-D3": -0.91}, {"member": "hydroxylated hexagonal La₂O₃(0001), with 10.0 OH per nm²", "note": "0.8 per nm²; Ti bonded to the surface's O at 2.19 Å, hydrogen-bonded; counted from a metastable form of the clean slab; its class is unchecked against measurements", "r²SCAN+rVV10": -1.26, "rev-vdW-DF2": -0.92, "RPBE-D3": -1.28, "HSE06-D3": -1.46, "ωB97M-V": -1.22}], "agreement": {"margin": 0.05, "all methods": {"on_each_member's_sign": {"agree": 7, "disagree": 0}, "on_each_pair's_order": {"agree": 17, "disagree": 4}}, "rev-vdW-DF2 against r²SCAN+rVV10": {"on_each_member's_sign": {"agree": 7, "disagree": 0}, "on_each_pair's_order": {"agree": 19, "disagree": 1, "too_close_to_tell": 1}, "mean_difference": 0.454, "mean_absolute_difference_as_percent_of_the_mean_size": 29.0, "mean_absolute_difference_in_changes_between_members_as_percent_of_their_mean_size": 44.0}, "RPBE-D3 against r²SCAN+rVV10": {"on_each_member's_sign": {"agree": 7, "disagree": 0}, "on_each_pair's_order": {"agree": 17, "disagree": 3, "too_close_to_tell": 1}, "mean_difference": 0.303, "mean_absolute_difference_as_percent_of_the_mean_size": 19.9, "mean_absolute_difference_in_changes_between_members_as_percent_of_their_mean_size": 51.4}, "HSE06-D3 against r²SCAN+rVV10": {"on_each_member's_sign": {"agree": 7, "disagree": 0}, "on_each_pair's_order": {"agree": 19, "disagree": 1, "too_close_to_tell": 1}, "mean_difference": -0.0486, "mean_absolute_difference_as_percent_of_the_mean_size": 6.9, "mean_absolute_difference_in_changes_between_members_as_percent_of_their_mean_size": 29.5}, "ωB97M-V against r²SCAN+rVV10": {"on_each_member's_sign": {"agree": 6, "disagree": 0}, "on_each_pair's_order": {"agree": 15, "disagree": 0}, "mean_difference": -0.0483, "mean_absolute_difference_as_percent_of_the_mean_size": 4.7, "mean_absolute_difference_in_changes_between_members_as_percent_of_their_mean_size": 20.4}}}]}